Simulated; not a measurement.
{"formula": "RaCu2O2", "space_group": "I4_1/amd", "property": "orbital make-up of the electronic states", "method": {"name": "r²SCAN, with Löwdin's projections of the states", "program": "our DFT code", "known_error": "In our tests on 61 crystals, our DFT code and VASP agreed within 0.05 eV on a centre and 1 point on a share nine times in ten, but another choice of orbitals often changes a share by 10 to 60% of itself, and typically moves a centre by 0.1 eV, or by 0.3 for an early metal's d and 0.7 for a metal's p."}, "notes": ["Our DFT code projects the states on free atoms' orbitals, made orthogonal by Löwdin's method, and our own script averages over energy, so counts and shares are approximate.", "A shell's centre is the mean energy of the middle 80% of its filled states, over all its element's atoms, and its marks are the means around their 10% and 90% points. Its count includes its share of the bonds, so a formally empty shell has one too.", "What a shell has below the lowest energy that is counted, as in the 2s bands of N, O and F, is left out, so its count can be short.", "Energies are from the valence-band top, and states are counted down to −12 eV. A shell may have gaps between its marks, so its centre is a mean and needn't be a level. Weight in a distant band can pull a mark far out, and the centre too.", "The shares of the highest filled and the lowest empty state are means over any states that are degenerate with them. Those within 0.3 eV can differ, since a flatter band nearby can outweigh that state.", "The rest of the states lies in shells that aren't named, such as most elements' outer s, or in no orbital, as between the atoms. Most metals' empty p shells aren't projected on, so their neighbours' counts and shares take in part of that weight.", "The empty d shell of Ra is projected on for the shares, and not for the counts.", "The d shell of Ra is wide enough to take in part of the neighbours' states, so its weight in the filled states can be too high.", "The values leave out spin–orbit coupling.", "The remaining notes are on the crystal's structure and ground state.", "Nearly all the compounds of Ra from which the hull is built are copies of like elements' compounds, so a missing competing phase is likelier than usual.", "r²SCAN puts Cu's and Ag's filled d levels too high, so such a compound's gap is typically 0.8 to 1.5 eV too narrow, and can close."], "values": {"filled_shells": {"Cu 3d": {"electrons_per_atom": 9.6, "centre_eV": -1.76, "lower_mark_eV": -3.9, "upper_mark_eV": -0.7}, "O 2p": {"electrons_per_atom": 5.3, "centre_eV": -3.87, "lower_mark_eV": -5.7, "upper_mark_eV": -0.9}}, "shares_within_0.3_eV_of_the_valence_band_top_percent": {"Cu 3d": 60, "O 2p": 25, "Ra 6d": 2, "the rest": 12}, "shares_within_0.3_eV_of_the_conduction_band_bottom_percent": {"Ra 6d": 88, "Cu 3d": 3, "O 2p": 2, "the rest": 8}, "shares_of_the_highest_filled_state_percent": {"Cu 3d": 60, "O 2p": 22, "Ra 6d": 1, "the rest": 17}, "shares_of_the_lowest_empty_state_percent": {"Ra 6d": 96, "the rest": 4}}, "structure": {"origin_choice": 2, "cell": {"a": 5.858, "c": 10.182}, "sites": [["Ra", "4a", 0, 0.75, 0.125], ["Cu", "8d", 0, 0, 0.5], ["O", "8e", 0, 0.25, 0.1431]], "relaxed_in": "r²SCAN", "starting_structure": "a guess, made by putting other elements into another crystal's structure, with its cell estimated from like compounds, by learned potentials and a fit to DFT's volumes"}, "ground_state": {"method": "r²SCAN", "program": "our DFT code", "energy_above_hull_meV_per_atom": 0, "magnetic_order": "none"}, "run_times": {"this_property": ["Our DFT code, r²SCAN single point with density of states, 2 runs (10 atoms, 5×5×5 k-mesh, 11×11×11 k-mesh for the density of states): 7 to 8 s each on 16 vCPUs (AMD EPYC).", "Of these, the runs added for the analysis of the shells (methods run: r²SCAN) used 2.1 vCPU-minutes.", "Of these, the runs added for the analysis of the band edges (methods run: r²SCAN) used 1.9 vCPU-minutes.", "A calculation may also rest on runs that weren't added for it."]}}